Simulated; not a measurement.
{"material": "P4₂/mnm FeGa₃(001) on P-4m2 InGaAs₂(100) [zincblende (110)]", "family": "junctions of semiconductors and insulators", "design": {"substrate": "InGaAs2", "film": "FeGa3", "fit": 1}, "method": "One abrupt interface between two stoichiometric slabs in vacuum, at 0 K, with the film strained to the substrate. Indices are on the axes of each space group's standard setting. Each crystal was relaxed beforehand in r²SCAN+rVV10 in VASP. The learned potential PET-MAD ranked its faces and endings, and with D3 chose the arrangement, and but for magnetic metals and some other magnets set the film's thinning and inner displacements and each slab's far face, which DFT holds as they are. r²SCAN+rVV10 in our DFT code (PAW, 480 eV, dipole correction) relaxed up to 6 Å on each side of the interface, and the same atoms of each slab alone, for up to three pairs of endings. The values are those of the pair with the highest work of separation less the cost of its two cuts, which is the potential's less what the bare slabs gain in DFT. Band edges are those of the unstrained bulk crystals in HSE06, plus any spin–orbit shift from r²SCAN in VASP, lined up by the atoms' potentials in each slab's middle, and followed to the interface along any field there.", "check_against_measurements": {"summary": "The valence offsets were compared with published measurements on 103 pairs, whatever face was measured, and the conduction offsets on 40, many of them derived from measured gaps. They were 0.91 and 0.93 eV off (root mean square). Half of the valence offsets were within 0.38 eV, but 19 missed by over 1 eV, and the worst by 3.9 eV. Sorted afterwards, those with a face that is said to be made neutral by a partly filled plane, or with a warning of a field, did no better than predicting no change, and those with a gap of over 6 eV were about 1.2 eV off. The work and the dipole are unchecked. About a fifth of the library was added after this comparison: most of its magnets, ordered alloys and semimetals, every crystal of over 24 atoms, and those with Pr, Nd or a noble gas.", "properties": {"valence offset": {"bar": "missed, with a mean error in a change of 0.92 eV, against a bar of 0.35 and 1.76 for predicting no change", "least_change_taken_as_resolved": "0.95 eV"}, "conduction offset": {"bar": "missed, with a mean error in a change of 0.70 eV, against a bar of 0.35 and 1.42 for predicting no change", "least_change_taken_as_resolved": "0.95 eV"}}}, "warnings": ["Under this face, InGaAs₂'s ordered cell has planes with unlike shares of In and Ga, where a random alloy's are alike. So its bare levels and the values belong to this ordering and ending, and needn't be the alloy's.", "InGaAs₂ is a small ordered cell, which stands for a crystal whose mixed atoms are usually disordered. Its gap and band edges may differ from a random one's by a few tenths of an eV.", "Nothing tests how far the two crystals would react in time, or whether this interface could be grown. Other faces, endings or oxygen contents can give very different values."], "caution": "Some of these results are doubtful; see the notes after them.", "substrate": {"formula": "InGaAs2", "space_group": "P-4m2", "lattice_lengths_A": [4.129, 4.129, 5.929], "face": "(100)", "cells_in_the_ending": 1, "outer_planes_before_relaxing": "GaAs, InAs at 2.1 Å", "on_the_relaxed_bare_face": "each element's outermost atom lies at a depth of 0.0 Å for As, 0.8 Å for Ga and 2.2 Å for In", "hse06_gap_eV": 0.56, "r2scan_rvv10_gap_without_spin_orbit_coupling_eV": 0.33, "spin_orbit_coupling_included": true, "bare_ionisation_energy_eV": 5.18, "bare_electron_affinity_eV": 4.62}, "film": {"formula": "FeGa3", "space_group": "P4_2/mnm", "lattice_lengths_A": [6.168, 6.168, 6.461], "face": "(001)", "cells_in_the_ending": 1, "outer_planes_before_relaxing": "Ga₂, Fe₂Ga₂ at 1.7 Å (the cut goes through a plane of Ga₄, and leaves it partly filled, with Ga₂)", "on_the_relaxed_bare_face": "each element's outermost atom lies at a depth of 0.0 Å for Ga and 1.4 Å for Fe", "note": "The lattice lengths are the unstrained crystal's, and the bare levels the strained film's.", "hse06_gap_eV": 0.92, "r2scan_rvv10_gap_without_spin_orbit_coupling_eV": 0.58, "spin_orbit_coupling_included": true, "bare_ionisation_energy_eV": 4.83, "bare_electron_affinity_eV": 3.91}, "fit": "2 cells of FeGa₃(001) on 3 of InGaAs₂(100), with [100] along [001], in 73.4 Å² and 184 atoms; the film is strained by +0.4% and −3.9% in the plane and +2.2% along its normal", "values": {"valence_offset_eV": -0.2, "conduction_offset_eV": 0.16, "work_of_separation_J_per_m2": 1.47, "shortest_distance_across_A": 2.27, "interface_dipole_eV": -0.55, "alignment": "straddling (type I), with the lower conduction edge in InGaAs₂ and the higher valence edge in InGaAs₂"}, "standard_errors": {}, "definitions": {"valence_offset_eV": "The film's valence edge less the substrate's.", "conduction_offset_eV": "The film's conduction edge less the substrate's.", "work_of_separation_J_per_m2": "The energy to part the interface into two relaxed slabs, with the film still strained.", "shortest_distance_across_A": "The shortest distance between an atom of the substrate and one of the film.", "interface_dipole_eV": "How far joining raises the film's levels against the substrate's, from where a common vacuum level puts them."}, "search": ["the learned potential PET-MAD, with D3's dispersion, relaxed 48 placings of 4 pairs of endings, and has a work of separation of 1.20 J/m² for this one", "InGaAs₂ ends, before relaxing and in one cell of its face, in GaAs, InAs at 2.1 Å", "FeGa₃ ends, before relaxing and in one cell of its face, in Ga₂, Fe₂Ga₂ at 1.7 Å (the cut goes through a plane of Ga₄, and leaves it partly filled, with Ga₂)", "InGaAs₂'s indices are on its ordered cell's axes, and its (100) is the (110) face of its parent zincblende"], "other_endings": ["in the same DFT with InGaAs₂ ending in InAs, GaAs at 2.1 Å, which ranks 0.05 J/m² behind: valence offset −0.36 eV, conduction offset +0.00 eV, dipole −0.48 eV and work of separation 1.42 J/m², with a bare ionisation energy of 4.94 eV for InGaAs₂ and Ga–As nearest across (its joined cell's furthest atom, of In, moved 1.88 Å; less sure, for next to no gap in the joined cell, states deep in a bare slab's gap, a rearranged joined cell and the start of a reaction or of mixing)", "in the same DFT with InGaAs₂ ending in InAs, GaAs at 2.1 Å and FeGa₃ ending in another arrangement of the same planes, which ranks 0.19 J/m² behind: valence offset −0.13 eV, conduction offset +0.23 eV, dipole −0.46 eV and work of separation 1.25 J/m², with a bare ionisation energy of 4.94 eV for InGaAs₂, a bare ionisation energy of 4.62 eV for FeGa₃ and Ga–As nearest across (its joined cell's furthest atom, of Ga, moved 2.64 Å; less sure, for next to no gap in the joined cell and a rearranged joined cell)"], "bonding": "shortest distance across 2.27 Å (Fe–As, the film's atom first); contacts within 1.17 times their covalent radii and 0.7 Å of both atoms' shortest: Fe–As 4.1 per nm² at 2.27–2.67 Å, Fe–Ga 5.4 per nm² at 2.32–2.80 Å, Ga–As 6.8 per nm² at 2.46–2.81 Å, Ga–Ga 5.4 per nm² at 2.53–2.84 Å", "structure": {"cell_A": [[0.0, 5.929, 0.0], [-12.386, 0.0, 0.0], [0.0, 0.0, 60.48]], "symbols": "In As Ga As In As Ga As In As Ga As In As Ga As In As Ga As In As Ga As In As Ga As In As Ga As In As Ga As In As Ga As In As Ga As In As Ga As In As Ga As In As Ga As In As Ga As In As Ga As In As Ga As In As Ga As Ga Ga Fe Fe Ga Ga Ga Ga Ga Ga Fe Fe Ga Ga Ga Ga Ga Ga Fe Fe Ga Ga Ga Ga Ga Ga Fe Fe Ga Ga Ga Ga Ga Ga Fe Fe Ga Ga Ga Ga Ga Ga Fe Fe Ga Ga Ga Ga Ga Ga Fe Fe Ga Ga Ga Ga Ga Ga Fe Fe Ga Ga Ga Ga Ga Ga Fe Fe Ga Ga Ga Ga Ga Ga Fe Fe Ga Ga Ga Ga Ga Ga Fe Fe Ga Ga Ga Ga Ga Ga Fe Fe Ga Ga Ga Ga Ga Ga Fe Fe Ga Ga Ga Ga Ga Ga Fe Fe Ga Ga Ga Ga", "substrate_atoms": 72, "positions_from_the_learned_potential_A": [[-8.26, 5.51, 7.43], [-6.2, 4.1, 6.79], [-6.19, 2.98, 8.99], [-8.26, 1.6, 9.04], [-8.26, 5.92, 11.13], [-6.19, 4.31, 11.11], [-6.19, 2.96, 13.18], [-8.26, 1.6, 13.18], [-8.26, 0.0, 15.24], [-6.19, 4.33, 15.24], [-6.19, 2.96, 17.31], [-8.26, 1.6, 17.31], [-8.26, 0.0, 19.37], [-6.19, 4.33, 19.37], [-6.19, 2.96, 21.44], [-8.26, 1.6, 21.44], [-8.26, 0.0, 23.5], [-6.19, 4.33, 23.5], [-6.27, 3.01, 25.62], [-8.28, 1.51, 25.68], [-8.15, 5.75, 27.79], [-6.13, 4.11, 27.84], [-5.82, 1.68, 30.8], [-8.27, 1.8, 29.79], [-4.13, 5.51, 7.43], [-2.07, 4.1, 6.79], [-2.06, 2.98, 8.99], [-4.13, 1.6, 9.04], [-4.13, 5.92, 11.13], [-2.06, 4.31, 11.11], [-2.06, 2.96, 13.18], [-4.13, 1.6, 13.18], [-4.13, 0.0, 15.24], [-2.06, 4.33, 15.24], [-2.06, 2.96, 17.31], [-4.13, 1.6, 17.31], [-4.13, 0.0, 19.37], [-2.06, 4.33, 19.37], [-2.06, 2.96, 21.44], [-4.13, 1.6, 21.44], [-4.13, 0.0, 23.5], [-2.06, 4.33, 23.5], [-1.99, 2.96, 25.53], [-4.15, 1.73, 25.45], [-4.3, 5.81, 27.22], [-1.98, 4.58, 27.4], [-2.46, 3.41, 29.42], [-3.95, 1.4, 29.31], [-0.01, 5.51, 7.43], [-10.33, 4.1, 6.79], [-10.32, 2.98, 8.99], [-12.39, 1.6, 9.04], [-12.38, 5.92, 11.13], [-10.32, 4.31, 11.11], [-10.32, 2.96, 13.18], [0.0, 1.6, 13.18], [0.0, 0.0, 15.24], [-10.32, 4.33, 15.24], [-10.32, 2.96, 17.31], [0.0, 1.6, 17.31], [0.0, 0.0, 19.37], [-10.32, 4.33, 19.37], [-10.32, 2.96, 21.44], [0.0, 1.6, 21.44], [0.0, 0.0, 23.5], [-10.32, 4.33, 23.5], [-10.31, 2.95, 25.56], [-12.35, 1.58, 25.59], [-12.16, 0.12, 27.77], [-10.35, 4.14, 27.76], [-10.83, 2.06, 29.25], [-0.71, 2.24, 30.67], [-4.31, 4.13, 53.68], [-2.52, 5.83, 53.69], [-1.21, 1.21, 52.27], [-5.63, 2.85, 52.26], [-3.44, 2.01, 52.43], [-6.51, 5.0, 52.54], [-1.35, 3.04, 50.75], [-5.51, 1.03, 50.73], [-2.41, 0.0, 50.58], [-4.41, 4.06, 50.59], [-4.39, 5.9, 48.99], [-2.45, 4.09, 48.99], [-3.42, 2.03, 48.99], [-6.52, 4.99, 48.97], [-4.4, 4.07, 47.42], [-2.45, 5.92, 47.42], [-5.54, 1.11, 47.25], [-1.3, 2.95, 47.25], [-1.3, 1.11, 45.68], [-5.54, 2.94, 45.68], [-3.42, 2.03, 45.68], [-6.52, 4.99, 45.68], [-1.3, 2.95, 44.12], [-5.55, 1.11, 44.11], [-2.45, 5.92, 43.95], [-4.4, 4.07, 43.94], [-4.4, 5.91, 42.38], [-2.44, 4.08, 42.38], [-3.42, 2.03, 42.38], [-6.52, 4.99, 42.38], [-4.4, 4.07, 40.81], [-2.45, 5.92, 40.81], [-5.54, 1.11, 40.64], [-1.3, 2.95, 40.65], [-1.3, 1.11, 39.08], [-5.54, 2.94, 39.08], [-3.42, 2.03, 39.07], [-6.52, 4.99, 39.08], [-1.3, 2.95, 37.51], [-5.55, 1.11, 37.5], [-2.45, 5.92, 37.34], [-4.4, 4.07, 37.34], [-4.41, 5.91, 35.81], [-2.42, 4.07, 35.79], [-3.4, 2.02, 35.8], [-6.53, 4.97, 35.77], [-4.38, 4.09, 34.3], [-2.42, 5.89, 34.26], [-5.63, 1.07, 34.09], [-1.26, 2.96, 34.05], [-1.34, 1.07, 32.5], [-5.53, 2.98, 32.68], [-3.44, 1.99, 32.62], [-6.55, 4.96, 32.25], [-2.65, 0.01, 30.85], [-4.33, 4.07, 31.1], [-10.5, 4.13, 53.68], [-8.71, 5.83, 53.69], [-7.41, 1.21, 52.27], [-11.83, 2.85, 52.26], [-9.63, 2.01, 52.43], [-0.31, 5.0, 52.54], [-7.54, 3.04, 50.75], [-11.7, 1.03, 50.73], [-8.61, 0.0, 50.58], [-10.61, 4.06, 50.59], [-10.59, 5.9, 48.99], [-8.64, 4.09, 48.99], [-9.61, 2.03, 48.99], [-0.32, 4.99, 48.97], [-10.59, 4.07, 47.42], [-8.64, 5.92, 47.42], [-11.74, 1.11, 47.25], [-7.49, 2.95, 47.25], [-7.5, 1.11, 45.68], [-11.73, 2.94, 45.68], [-9.61, 2.03, 45.68], [-0.32, 4.99, 45.68], [-7.49, 2.95, 44.12], [-11.74, 1.11, 44.11], [-8.64, 5.92, 43.95], [-10.59, 4.07, 43.94], [-10.6, 5.91, 42.38], [-8.63, 4.08, 42.38], [-9.61, 2.03, 42.38], [-0.33, 4.99, 42.38], [-10.59, 4.07, 40.81], [-8.64, 5.92, 40.81], [-11.74, 1.11, 40.64], [-7.49, 2.95, 40.65], [-7.5, 1.11, 39.08], [-11.73, 2.94, 39.08], [-9.61, 2.03, 39.07], [-0.32, 4.99, 39.08], [-7.49, 2.95, 37.51], [-11.74, 1.11, 37.5], [-8.64, 5.92, 37.34], [-10.59, 4.07, 37.34], [-10.59, 5.91, 35.75], [-8.66, 4.09, 35.76], [-9.62, 2.03, 35.75], [-0.31, 4.99, 35.79], [-10.62, 4.07, 34.17], [-8.61, 5.93, 34.18], [-11.75, 1.01, 33.95], [-7.56, 3.01, 33.95], [-7.52, 1.12, 32.37], [-11.77, 2.91, 32.41], [-9.66, 1.98, 32.42], [-0.4, 4.96, 32.24], [-8.76, 5.66, 30.98], [-10.52, 4.17, 31.0]], "relaxed_positions_A": [[-8.26, 5.51, 7.43], [-6.2, 4.1, 6.79], [-6.19, 2.98, 8.99], [-8.26, 1.6, 9.04], [-8.26, 5.92, 11.13], [-6.19, 4.31, 11.11], [-6.19, 2.96, 13.18], [-8.26, 1.6, 13.18], [-8.26, 0.0, 15.24], [-6.19, 4.33, 15.24], [-6.19, 2.96, 17.31], [-8.26, 1.6, 17.31], [-8.26, 0.0, 19.37], [-6.19, 4.33, 19.37], [-6.19, 2.96, 21.44], [-8.26, 1.6, 21.44], [-8.26, 0.0, 23.5], [-6.19, 4.33, 23.5], [-6.29, 3.05, 25.64], [-8.27, 1.56, 25.65], [-8.21, 5.86, 27.76], [-6.17, 4.18, 27.85], [-5.87, 1.61, 30.72], [-8.18, 1.81, 29.83], [-4.13, 5.51, 7.43], [-2.07, 4.1, 6.79], [-2.06, 2.98, 8.99], [-4.13, 1.6, 9.04], [-4.13, 5.92, 11.13], [-2.06, 4.31, 11.11], [-2.06, 2.96, 13.18], [-4.13, 1.6, 13.18], [-4.13, 0.0, 15.24], [-2.06, 4.33, 15.24], [-2.06, 2.96, 17.31], [-4.13, 1.6, 17.31], [-4.13, 0.0, 19.37], [-2.06, 4.33, 19.37], [-2.06, 2.96, 21.44], [-4.13, 1.6, 21.44], [-4.13, 0.0, 23.5], [-2.06, 4.33, 23.5], [-1.95, 2.92, 25.51], [-4.15, 1.77, 25.41], [-4.31, 5.78, 27.1], [-1.96, 4.61, 27.29], [-2.66, 3.42, 29.2], [-3.98, 1.32, 29.23], [-0.01, 5.51, 7.43], [-10.33, 4.1, 6.79], [-10.32, 2.98, 8.99], [-12.39, 1.6, 9.04], [-12.38, 5.92, 11.13], [-10.32, 4.31, 11.11], [-10.32, 2.96, 13.18], [0.0, 1.6, 13.18], [0.0, 0.0, 15.24], [-10.32, 4.33, 15.24], [-10.32, 2.96, 17.31], [0.0, 1.6, 17.31], [0.0, 0.0, 19.37], [-10.32, 4.33, 19.37], [-10.32, 2.96, 21.44], [0.0, 1.6, 21.44], [0.0, 0.0, 23.5], [-10.32, 4.33, 23.5], [-10.32, 2.97, 25.61], [-12.33, 1.54, 25.67], [-12.18, 0.19, 27.98], [-10.34, 4.26, 27.76], [-11.57, 0.89, 30.57], [-0.98, 2.6, 30.74], [-4.28, 4.09, 53.57], [-2.49, 5.79, 53.58], [-1.19, 1.17, 52.15], [-5.61, 2.8, 52.15], [-3.41, 1.96, 52.32], [-6.48, 4.95, 52.43], [-1.32, 2.99, 50.64], [-5.48, 0.98, 50.62], [-2.39, -0.04, 50.47], [-4.39, 4.01, 50.48], [-4.36, 5.85, 48.87], [-2.42, 4.05, 48.88], [-3.39, 1.98, 48.88], [-6.49, 4.94, 48.86], [-4.37, 4.03, 47.31], [-2.42, 5.87, 47.3], [-5.52, 1.06, 47.14], [-1.27, 2.91, 47.14], [-1.28, 1.07, 45.57], [-5.51, 2.9, 45.57], [-3.39, 1.99, 45.57], [-6.49, 4.95, 45.57], [-1.27, 2.9, 44.01], [-5.52, 1.07, 44.0], [-2.42, 5.87, 43.84], [-4.37, 4.03, 43.83], [-4.38, 5.87, 42.27], [-2.41, 4.03, 42.27], [-3.39, 1.98, 42.27], [-6.49, 4.95, 42.27], [-4.37, 4.03, 40.7], [-2.42, 5.87, 40.7], [-5.52, 1.06, 40.53], [-1.27, 2.91, 40.54], [-1.28, 1.07, 38.97], [-5.51, 2.9, 38.97], [-3.39, 1.99, 38.96], [-6.49, 4.95, 38.97], [-1.27, 2.9, 37.4], [-5.52, 1.07, 37.39], [-2.42, 5.87, 37.23], [-4.37, 4.03, 37.23], [-4.37, 5.88, 35.7], [-2.38, 4.02, 35.68], [-3.39, 1.98, 35.68], [-6.5, 4.93, 35.65], [-4.37, 4.07, 34.19], [-2.37, 5.84, 34.15], [-5.59, 1.01, 33.93], [-1.21, 2.93, 33.92], [-1.31, 1.01, 32.38], [-5.5, 2.96, 32.57], [-3.41, 2.0, 32.55], [-6.6, 4.9, 32.18], [-2.63, -0.02, 30.78], [-4.49, 4.0, 30.85], [-10.47, 4.09, 53.57], [-8.68, 5.79, 53.58], [-7.38, 1.17, 52.15], [-11.8, 2.8, 52.15], [-9.6, 1.96, 52.32], [-0.28, 4.95, 52.43], [-7.52, 2.99, 50.64], [-11.67, 0.98, 50.62], [-8.58, -0.04, 50.47], [-10.58, 4.01, 50.48], [-10.56, 5.85, 48.87], [-8.62, 4.05, 48.88], [-9.58, 1.98, 48.88], [-0.29, 4.94, 48.86], [-10.56, 4.03, 47.31], [-8.61, 5.87, 47.3], [-11.71, 1.06, 47.14], [-7.46, 2.91, 47.14], [-7.47, 1.07, 45.57], [-11.7, 2.9, 45.57], [-9.59, 1.99, 45.57], [-0.3, 4.95, 45.57], [-7.46, 2.9, 44.01], [-11.71, 1.07, 44.0], [-8.61, 5.87, 43.84], [-10.56, 4.03, 43.83], [-10.57, 5.87, 42.27], [-8.6, 4.03, 42.27], [-9.58, 1.98, 42.27], [-0.3, 4.95, 42.27], [-10.56, 4.03, 40.7], [-8.61, 5.87, 40.7], [-11.71, 1.06, 40.53], [-7.46, 2.91, 40.54], [-7.47, 1.07, 38.97], [-11.7, 2.9, 38.97], [-9.59, 1.99, 38.96], [-0.3, 4.95, 38.97], [-7.46, 2.9, 37.4], [-11.71, 1.07, 37.39], [-8.61, 5.87, 37.23], [-10.56, 4.03, 37.23], [-10.58, 5.87, 35.64], [-8.63, 4.03, 35.67], [-9.6, 1.99, 35.65], [-0.28, 4.95, 35.69], [-10.61, 4.03, 34.05], [-8.6, 5.86, 34.11], [-11.72, 1.0, 33.87], [-7.52, 2.96, 33.86], [-7.53, 1.02, 32.3], [-11.68, 2.84, 32.24], [-9.58, 2.01, 32.41], [-0.19, 4.93, 32.09], [-9.02, 5.61, 30.97], [-10.13, 3.54, 30.21]], "largest_force_eV_per_A": 0.041}, "notes_on_the_results": {"warnings": ["Alone, the slab of FeGa₃ has states deep in its gap, as a face that isn't fully reconstructed does. Its bare levels, the dipole and the work may therefore be far from a real surface's, and so may the line-up where the crystals hardly bond.", "The joined cell has next to no gap in r²SCAN, so the offsets depend on how the states there are filled.", "The joined cell has rearranged, moving an atom of Ga in InGaAs₂ by 2.6 Å, and another search could end elsewhere.", "The crystals have begun to react or mix, and the values include that. These atoms have lost at least half of their shortest bonds to their own crystal, and are bonded to the other: 1 Ga of InGaAs₂ (from As to Fe)."]}, "run_times": ["structure search with the learned potential PET-MAD and D3 (184 atoms): 480 s on 16 vCPUs (AMD EPYC).", "r²SCAN+rVV10 potentials and edges of a bulk crystal in our DFT code, 2 runs (4 to 16 atoms): 6 to 7 s each on 16 vCPUs (AMD EPYC).", "HSE06 band edges of a bulk crystal in our DFT code (4 atoms): 7 s on 16 vCPUs (AMD EPYC).", "HSE06 band edges of a bulk crystal in our DFT code (16 atoms): 9 s on 60 vCPUs (AMD EPYC).", "r²SCAN+rVV10 relaxation of a slab in our DFT code, 7 runs (72 to 184 atoms): 92 to 3,516 s each on 16 vCPUs (AMD EPYC, Intel Xeon).", "r²SCAN+rVV10 single point of a slab in our DFT code, 7 runs (72 to 184 atoms): 63 to 887 s each on 16 vCPUs (AMD EPYC, Intel Xeon)."]}